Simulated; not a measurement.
{"material": "P-3m1 MgAl₂C₂(10-11) on C2/c ZnSiO₃(110)", "family": "junctions of semiconductors and insulators", "design": {"substrate": "ZnSiO3", "film": "MgAl2C2", "fit": 1}, "method": "One abrupt interface between two stoichiometric slabs in vacuum, at 0 K, with the film strained to the substrate. Indices are on the axes of each space group's standard setting. Each crystal was relaxed beforehand in r²SCAN+rVV10 in VASP. The learned potential PET-MAD ranked its faces and endings, and with D3 chose the arrangement, and but for magnetic metals and some other magnets set the film's thinning and inner displacements and each slab's far face, which DFT holds as they are. r²SCAN+rVV10 in our DFT code (PAW, 480 eV, dipole correction) relaxed up to 6 Å on each side of the interface, and the same atoms of each slab alone, for up to three pairs of endings. The values are those of the pair with the highest work of separation less the cost of its two cuts, which is the potential's less what the bare slabs gain in DFT. Band edges are those of the unstrained bulk crystals in HSE06, plus any spin–orbit shift from r²SCAN in VASP, lined up by the atoms' potentials in each slab's middle, and followed to the interface along any field there.", "check_against_measurements": {"summary": "The valence offsets were compared with published measurements on 103 pairs, whatever face was measured, and the conduction offsets on 40, many of them derived from measured gaps. They were 0.91 and 0.93 eV off (root mean square). Half of the valence offsets were within 0.38 eV, but 19 missed by over 1 eV, and the worst by 3.9 eV. Sorted afterwards, those with a face that is said to be made neutral by a partly filled plane, or with a warning of a field, did no better than predicting no change, and those with a gap of over 6 eV were about 1.2 eV off. The work and the dipole are unchecked. About a fifth of the library was added after this comparison: most of its magnets, ordered alloys and semimetals, every crystal of over 24 atoms, and those with Pr, Nd or a noble gas.", "properties": {"valence offset": {"bar": "missed, with a mean error in a change of 0.92 eV, against a bar of 0.35 and 1.76 for predicting no change", "least_change_taken_as_resolved": "0.95 eV"}, "conduction offset": {"bar": "missed, with a mean error in a change of 0.70 eV, against a bar of 0.35 and 1.42 for predicting no change", "least_change_taken_as_resolved": "0.95 eV"}}}, "warnings": ["Nothing tests how far the two crystals would react in time, or whether this interface could be grown. Other faces, endings or oxygen contents can give very different values."], "caution": "Some of these results are doubtful; see the notes after them.", "substrate": {"formula": "ZnSiO3", "space_group": "C2/c", "lattice_lengths_A": [9.714, 9.108, 5.284], "face": "(110)", "cells_in_the_ending": 1, "outer_planes_before_relaxing": "O, ZnO at 0.5 Å, ZnSiO at 1.2 Å, O at 1.9 Å", "on_the_relaxed_bare_face": "each element's outermost atom lies at a depth of 0.0 Å for O, 0.6 Å for Zn and 1.0 Å for Si", "hse06_gap_eV": 5.55, "r2scan_rvv10_gap_without_spin_orbit_coupling_eV": 4.15, "spin_orbit_coupling_included": true, "bare_ionisation_energy_eV": 9.29, "bare_electron_affinity_eV": 3.74}, "film": {"formula": "MgAl2C2", "space_group": "P-3m1", "lattice_lengths_A": [3.366, 3.366, 5.76], "face": "(10-11)", "cells_in_the_ending": 1, "outer_planes_before_relaxing": "Al, MgC at 0.7 Å, C at 1.0 Å, Al at 1.6 Å", "on_the_relaxed_bare_face": "each element's outermost atom lies at a depth of 0.0 Å for Al, 0.4 Å for C and 0.6 Å for Mg", "note": "The lattice lengths are the unstrained crystal's, and the bare levels the strained film's.", "hse06_gap_eV": 2.53, "r2scan_rvv10_gap_without_spin_orbit_coupling_eV": 2.13, "spin_orbit_coupling_included": false, "bare_ionisation_energy_eV": 4.33, "bare_electron_affinity_eV": 1.81}, "fit": "3 cells of MgAl₂C₂(10-11) on 2 of ZnSiO₃(110), with [2-1-1-3] along [1-10], in 67.9 Å² and 225 atoms; the film is strained by +4.6% and −0.5% in the plane and −1.9% along its normal", "values": {"valence_offset_eV": 2.88, "conduction_offset_eV": -0.14, "work_of_separation_J_per_m2": 1.87, "shortest_distance_across_A": 1.76, "interface_dipole_eV": -2.07, "alignment": "between types I and II, as the two conduction edges are nearly level"}, "standard_errors": {}, "definitions": {"valence_offset_eV": "The film's valence edge less the substrate's.", "conduction_offset_eV": "The film's conduction edge less the substrate's.", "work_of_separation_J_per_m2": "The energy to part the interface into two relaxed slabs, with the film still strained.", "shortest_distance_across_A": "The shortest distance between an atom of the substrate and one of the film.", "interface_dipole_eV": "How far joining raises the film's levels against the substrate's, from where a common vacuum level puts them."}, "search": ["the learned potential PET-MAD, with D3's dispersion, relaxed 32 placings, and has a work of separation of 1.94 J/m² for this one", "ZnSiO₃ ends, before relaxing and in one cell of its face, in O, ZnO at 0.5 Å, ZnSiO at 1.2 Å, O at 1.9 Å", "MgAl₂C₂ ends, before relaxing and in one cell of its face, in Al, MgC at 0.7 Å, C at 1.0 Å, Al at 1.6 Å"], "other_endings": [], "bonding": "shortest distance across 1.76 Å (Al–O, the film's atom first); contacts within 1.17 times their covalent radii and 0.7 Å of both atoms' shortest: Al–O 2.9 per nm² at 1.76–1.79 Å, Mg–O 4.4 per nm² at 1.97–2.20 Å, C–Zn 4.4 per nm² at 2.07–2.31 Å, Mg–Zn 2.9 per nm² at 2.60–2.65 Å, Al–Zn 1.5 per nm² at 2.73 Å", "structure": {"cell_A": [[-1.743, 6.426, 0.0], [-10.567, 0.0, 0.0], [0.0, 0.0, 50.4]], "symbols": "O Zn O O Si Zn O O O Si Si O O O Zn Si O O Zn O O Zn O O Si Zn O O O Si Si O O O Zn Si O O Zn O O Zn O O Si Zn O O O Si Si O O O Zn Si O O Zn O O Zn O O Si Zn O O O Si Si O O O Zn Si O O Zn O O Zn O O Si Zn O O O Si Si O O O Zn Si O O Zn O O Zn O O Si Zn O O O Si Si O O O Zn Si O O Zn O Al C Mg C Al Al C Mg C Al Al C Mg C Al Al C Mg C Al Al C Mg C Al Al C Mg C Al Al C Mg C Al Al C Mg C Al Al C Mg C Al Al C Mg C Al Al C Mg C Al Al C Mg C Al Al C Mg C Al Al C Mg C Al Al C Mg C Al Al C Mg C Al Al C Mg C Al Al C Mg C Al Al C Mg C Al Al C Mg C Al Al C Mg C Al", "substrate_atoms": 120, "positions_from_the_learned_potential_A": [[-4.95, 5.27, 6.85], [-3.86, 0.52, 7.5], [-4.87, 2.44, 7.36], [-2.0, 6.35, 8.28], [-4.85, 4.02, 7.83], [-0.99, 1.72, 8.53], [-3.57, 4.19, 8.85], [-2.75, 1.09, 9.06], [-6.23, 3.98, 8.83], [-2.2, 5.01, 9.14], [-3.2, 1.4, 10.58], [-4.73, 2.02, 10.56], [-2.31, 5.38, 10.71], [-2.07, 2.47, 11.1], [-3.91, 4.83, 11.55], [-5.84, 2.44, 11.71], [-3.17, 0.18, 11.66], [-5.47, 3.92, 12.21], [-6.55, 5.7, 12.42], [-0.5, 1.28, 12.84], [-2.93, 5.03, 13.34], [-2.16, 0.61, 13.76], [-3.25, 2.39, 13.97], [-5.57, 6.12, 14.43], [-2.94, 3.88, 14.5], [-4.81, 1.47, 14.61], [-1.47, 3.9, 15.21], [-1.08, 0.83, 15.53], [-4.11, 4.26, 15.57], [-5.58, 4.98, 15.59], [-1.39, 1.36, 17.02], [-2.86, 2.08, 17.04], [-5.89, 5.51, 17.08], [-5.5, 2.44, 17.4], [-2.16, 4.87, 18.0], [-4.03, 2.46, 18.11], [-1.4, 0.21, 18.18], [-3.72, 3.95, 18.64], [-4.81, 5.73, 18.85], [-4.04, 1.31, 19.27], [-6.47, 5.06, 19.77], [-0.42, 0.64, 20.18], [-1.43, 2.42, 20.45], [-3.78, 6.17, 20.86], [-1.13, 3.93, 20.95], [-3.02, 1.52, 20.98], [-5.08, 4.08, 21.77], [-4.57, 0.66, 21.78], [-2.34, 4.29, 22.0], [-3.75, 5.06, 22.04], [-4.9, 1.3, 23.2], [-0.97, 2.24, 23.73], [-4.08, 5.61, 23.53], [-3.64, 2.32, 23.41], [-5.99, 4.96, 23.64], [-2.4, 2.41, 24.46], [-4.9, 0.19, 24.36], [-2.55, 3.88, 25.12], [-3.08, 5.94, 25.24], [-2.61, 1.22, 25.58], [-10.23, 5.27, 6.85], [-9.14, 0.52, 7.5], [-10.16, 2.44, 7.36], [-7.29, 6.35, 8.28], [-10.14, 4.02, 7.83], [-6.28, 1.72, 8.53], [-8.86, 4.19, 8.85], [-8.03, 1.09, 9.06], [-11.51, 3.98, 8.83], [-7.48, 5.01, 9.14], [-8.48, 1.4, 10.58], [-10.01, 2.02, 10.56], [-7.59, 5.38, 10.71], [-7.35, 2.47, 11.1], [-9.19, 4.83, 11.55], [-11.12, 2.44, 11.71], [-8.46, 0.18, 11.66], [-10.75, 3.92, 12.21], [-11.83, 5.7, 12.42], [-5.78, 1.28, 12.84], [-8.22, 5.03, 13.34], [-7.45, 0.61, 13.76], [-8.53, 2.39, 13.97], [-10.86, 6.12, 14.43], [-8.22, 3.88, 14.5], [-10.09, 1.47, 14.61], [-6.75, 3.9, 15.21], [-6.37, 0.83, 15.53], [-9.4, 4.26, 15.57], [-10.86, 4.98, 15.59], [-6.68, 1.36, 17.02], [-8.14, 2.08, 17.04], [-11.17, 5.51, 17.08], [-10.78, 2.44, 17.4], [-7.45, 4.87, 18.0], [-9.32, 2.46, 18.11], [-6.68, 0.21, 18.18], [-9.01, 3.95, 18.64], [-10.09, 5.73, 18.85], [-9.32, 1.31, 19.27], [-11.76, 5.06, 19.77], [-5.71, 0.64, 20.18], [-6.82, 2.46, 20.46], [-9.12, 6.19, 20.95], [-6.51, 3.96, 20.95], [-8.38, 1.49, 21.09], [-10.23, 3.95, 21.66], [-9.88, 0.92, 22.17], [-7.6, 4.41, 22.13], [-9.15, 5.08, 22.16], [-10.1, 1.47, 23.67], [-6.35, 2.02, 23.18], [-9.45, 5.59, 23.62], [-8.85, 2.48, 24.03], [-9.88, 5.96, 25.4], [-7.29, 2.34, 24.48], [-10.13, 0.46, 25.0], [-6.7, 3.78, 24.99], [-4.66, 0.68, 26.2], [-7.04, 1.22, 25.6], [-9.98, 3.35, 43.55], [-1.17, 4.2, 43.14], [-9.96, 6.19, 42.94], [-9.98, 1.51, 42.71], [-1.18, 2.28, 42.07], [-11.73, 4.74, 41.19], [-9.97, 5.57, 40.57], [-9.98, 1.0, 40.34], [-1.16, 2.83, 40.13], [-9.97, 3.67, 39.55], [-9.97, 6.09, 38.62], [-9.98, 0.49, 38.0], [-1.17, 2.33, 37.81], [-9.97, 4.17, 37.62], [-11.73, 5.0, 37.01], [-9.98, 0.97, 36.06], [-1.17, 1.8, 35.45], [-9.97, 3.64, 35.26], [-11.72, 5.48, 35.07], [-9.96, 6.31, 34.45], [-1.17, 2.29, 33.51], [-9.98, 3.11, 32.9], [-11.73, 4.95, 32.71], [-8.22, 0.37, 32.51], [-9.98, 1.21, 31.94], [-9.97, 3.64, 30.98], [-11.73, 4.48, 30.34], [-10.0, 6.32, 30.22], [-9.96, 1.69, 30.04], [-1.09, 2.52, 29.41], [-11.75, 4.93, 28.36], [-10.01, 5.7, 27.54], [-10.11, 0.94, 27.09], [-1.12, 2.97, 27.51], [-9.96, 3.74, 27.0], [-2.94, 3.35, 43.55], [-4.69, 4.2, 43.14], [-2.91, 6.19, 42.94], [-2.93, 1.51, 42.71], [-4.7, 2.28, 42.07], [-4.69, 4.74, 41.19], [-2.92, 5.57, 40.57], [-2.94, 1.0, 40.34], [-4.69, 2.83, 40.13], [-2.93, 3.67, 39.55], [-2.92, 6.09, 38.62], [-2.94, 0.49, 38.0], [-4.69, 2.33, 37.81], [-2.92, 4.17, 37.62], [-4.68, 5.0, 37.01], [-2.93, 0.97, 36.06], [-4.7, 1.8, 35.45], [-2.93, 3.64, 35.26], [-4.68, 5.48, 35.07], [-2.92, 6.31, 34.45], [-4.69, 2.29, 33.51], [-2.93, 3.11, 32.9], [-4.68, 4.95, 32.71], [-1.17, 0.37, 32.51], [-2.93, 1.2, 31.89], [-2.95, 3.59, 30.92], [-4.69, 4.44, 30.3], [-2.9, 6.27, 30.19], [-2.9, 1.68, 29.95], [-4.7, 2.46, 29.24], [-4.67, 4.91, 28.32], [-2.91, 5.69, 27.61], [-2.48, 1.11, 27.6], [-4.71, 3.0, 27.35], [-2.89, 3.74, 26.84], [-6.46, 3.35, 43.55], [-8.22, 4.2, 43.14], [-6.43, 6.19, 42.94], [-6.46, 1.51, 42.71], [-8.22, 2.28, 42.07], [-8.21, 4.74, 41.19], [-6.45, 5.57, 40.57], [-6.46, 1.0, 40.34], [-8.21, 2.83, 40.13], [-6.45, 3.67, 39.55], [-6.44, 6.09, 38.62], [-6.46, 0.49, 38.0], [-8.21, 2.33, 37.81], [-6.44, 4.17, 37.62], [-8.21, 5.0, 37.01], [-6.46, 0.97, 36.06], [-8.22, 1.8, 35.45], [-6.45, 3.64, 35.26], [-8.2, 5.48, 35.07], [-6.44, 6.31, 34.45], [-8.21, 2.29, 33.51], [-6.45, 3.11, 32.9], [-8.21, 4.95, 32.71], [-4.69, 0.37, 32.51], [-6.45, 1.2, 31.89], [-6.44, 3.6, 30.93], [-8.22, 4.5, 30.34], [-6.41, 6.26, 30.12], [-6.49, 1.69, 29.94], [-8.29, 2.57, 29.38], [-8.18, 4.99, 28.35], [-6.42, 5.75, 27.69], [-6.93, 1.22, 27.57], [-8.2, 3.09, 27.49], [-6.45, 3.87, 26.76]], "relaxed_positions_A": [[-4.95, 5.27, 6.85], [-3.86, 0.52, 7.5], [-4.87, 2.44, 7.36], [-2.0, 6.35, 8.28], [-4.85, 4.02, 7.83], [-0.99, 1.72, 8.53], [-3.57, 4.19, 8.85], [-2.75, 1.09, 9.06], [-6.23, 3.98, 8.83], [-2.2, 5.01, 9.14], [-3.2, 1.4, 10.58], [-4.73, 2.02, 10.56], [-2.31, 5.38, 10.71], [-2.07, 2.47, 11.1], [-3.91, 4.83, 11.55], [-5.84, 2.44, 11.71], [-3.17, 0.18, 11.66], [-5.47, 3.92, 12.21], [-6.55, 5.7, 12.42], [-0.5, 1.28, 12.84], [-2.93, 5.03, 13.34], [-2.16, 0.61, 13.76], [-3.25, 2.39, 13.97], [-5.57, 6.12, 14.43], [-2.94, 3.88, 14.5], [-4.81, 1.47, 14.61], [-1.47, 3.9, 15.21], [-1.08, 0.83, 15.53], [-4.11, 4.26, 15.57], [-5.58, 4.98, 15.59], [-1.39, 1.36, 17.02], [-2.86, 2.08, 17.04], [-5.89, 5.51, 17.08], [-5.5, 2.44, 17.4], [-2.16, 4.87, 18.0], [-4.03, 2.46, 18.11], [-1.4, 0.21, 18.18], [-3.72, 3.95, 18.64], [-4.81, 5.73, 18.85], [-4.04, 1.31, 19.27], [-6.47, 5.06, 19.77], [-0.42, 0.64, 20.18], [-1.46, 2.42, 20.44], [-3.79, 6.16, 20.84], [-1.12, 3.92, 20.95], [-3.03, 1.5, 21.02], [-5.01, 3.99, 21.65], [-4.59, 0.62, 21.8], [-2.31, 4.32, 22.01], [-3.77, 5.02, 22.01], [-4.9, 1.32, 23.21], [-0.97, 2.24, 23.64], [-4.14, 5.56, 23.49], [-3.62, 2.32, 23.35], [-6.04, 5.03, 23.7], [-2.39, 2.41, 24.41], [-4.91, 0.27, 24.42], [-2.53, 3.87, 25.08], [-3.11, 5.93, 25.23], [-2.56, 1.22, 25.53], [-10.23, 5.27, 6.85], [-9.14, 0.52, 7.5], [-10.16, 2.44, 7.36], [-7.29, 6.35, 8.28], [-10.14, 4.02, 7.83], [-6.28, 1.72, 8.53], [-8.86, 4.19, 8.85], [-8.03, 1.09, 9.06], [-11.51, 3.98, 8.83], [-7.48, 5.01, 9.14], [-8.48, 1.4, 10.58], [-10.01, 2.02, 10.56], [-7.59, 5.38, 10.71], [-7.35, 2.47, 11.1], [-9.19, 4.83, 11.55], [-11.12, 2.44, 11.71], [-8.46, 0.18, 11.66], [-10.75, 3.92, 12.21], [-11.83, 5.7, 12.42], [-5.78, 1.28, 12.84], [-8.22, 5.03, 13.34], [-7.45, 0.61, 13.76], [-8.53, 2.39, 13.97], [-10.86, 6.12, 14.43], [-8.22, 3.88, 14.5], [-10.09, 1.47, 14.61], [-6.75, 3.9, 15.21], [-6.37, 0.83, 15.53], [-9.4, 4.26, 15.57], [-10.86, 4.98, 15.59], [-6.68, 1.36, 17.02], [-8.14, 2.08, 17.04], [-11.17, 5.51, 17.08], [-10.78, 2.44, 17.4], [-7.45, 4.87, 18.0], [-9.32, 2.46, 18.11], [-6.68, 0.21, 18.18], [-9.01, 3.95, 18.64], [-10.09, 5.73, 18.85], [-9.32, 1.31, 19.27], [-11.76, 5.06, 19.77], [-5.71, 0.64, 20.18], [-6.83, 2.45, 20.42], [-9.11, 6.17, 20.9], [-6.49, 3.94, 20.93], [-8.37, 1.48, 21.09], [-10.2, 3.93, 21.62], [-9.89, 0.89, 22.11], [-7.57, 4.41, 22.11], [-9.13, 5.07, 22.13], [-10.11, 1.45, 23.61], [-6.35, 2.05, 23.15], [-9.44, 5.61, 23.57], [-8.86, 2.48, 23.93], [-9.91, 5.94, 25.36], [-7.33, 2.35, 24.43], [-10.14, 0.45, 24.93], [-6.76, 3.79, 24.96], [-4.71, 0.86, 26.29], [-7.11, 1.23, 25.56], [-10.01, 3.35, 43.52], [-1.2, 4.2, 43.11], [-9.98, 6.18, 42.91], [-10.0, 1.51, 42.68], [-1.2, 2.28, 42.04], [-11.75, 4.73, 41.16], [-9.99, 5.57, 40.54], [-10.01, 1.0, 40.31], [-1.19, 2.83, 40.1], [-10.0, 3.67, 39.52], [-9.99, 6.09, 38.59], [-10.01, 0.49, 37.98], [-1.19, 2.33, 37.78], [-9.99, 4.17, 37.59], [-11.75, 5.0, 36.98], [-10.0, 0.97, 36.04], [-1.2, 1.8, 35.42], [-10.0, 3.64, 35.23], [-11.75, 5.48, 35.04], [-9.99, 6.31, 34.43], [-1.19, 2.28, 33.48], [-10.0, 3.11, 32.87], [-11.75, 4.95, 32.68], [-8.24, 0.37, 32.48], [-10.0, 1.21, 31.91], [-9.99, 3.64, 30.96], [-11.75, 4.47, 30.31], [-10.03, 6.32, 30.2], [-9.98, 1.68, 30.01], [-1.11, 2.51, 29.38], [-11.77, 4.9, 28.32], [-10.05, 5.7, 27.5], [-10.12, 0.93, 27.07], [-1.13, 2.95, 27.47], [-9.99, 3.73, 26.96], [-2.96, 3.35, 43.52], [-4.72, 4.2, 43.11], [-2.94, 6.18, 42.91], [-2.96, 1.51, 42.68], [-4.72, 2.28, 42.04], [-4.71, 4.73, 41.16], [-2.95, 5.57, 40.54], [-2.96, 1.0, 40.31], [-4.71, 2.83, 40.1], [-2.95, 3.67, 39.52], [-2.94, 6.09, 38.59], [-2.96, 0.49, 37.98], [-4.72, 2.33, 37.78], [-2.95, 4.17, 37.59], [-4.71, 5.0, 36.98], [-2.96, 0.97, 36.04], [-4.72, 1.8, 35.42], [-2.95, 3.64, 35.23], [-4.7, 5.48, 35.04], [-2.94, 6.31, 34.43], [-4.72, 2.28, 33.48], [-2.95, 3.11, 32.87], [-4.71, 4.95, 32.68], [-1.2, 0.37, 32.48], [-2.96, 1.19, 31.87], [-2.97, 3.58, 30.89], [-4.71, 4.42, 30.25], [-2.92, 6.26, 30.18], [-2.93, 1.67, 29.91], [-4.73, 2.44, 29.2], [-4.7, 4.91, 28.27], [-2.93, 5.66, 27.55], [-2.46, 1.09, 27.56], [-4.73, 2.96, 27.27], [-2.9, 3.72, 26.8], [-6.48, 3.35, 43.52], [-8.24, 4.2, 43.11], [-6.46, 6.18, 42.91], [-6.48, 1.51, 42.68], [-8.24, 2.28, 42.04], [-8.23, 4.73, 41.16], [-6.47, 5.57, 40.54], [-6.48, 1.0, 40.31], [-8.23, 2.83, 40.1], [-6.47, 3.67, 39.52], [-6.47, 6.09, 38.59], [-6.48, 0.49, 37.98], [-8.24, 2.33, 37.78], [-6.47, 4.17, 37.59], [-8.23, 5.0, 36.98], [-6.48, 0.97, 36.04], [-8.24, 1.8, 35.42], [-6.47, 3.64, 35.23], [-8.23, 5.48, 35.04], [-6.46, 6.31, 34.43], [-8.24, 2.28, 33.48], [-6.48, 3.11, 32.87], [-8.23, 4.95, 32.68], [-4.72, 0.37, 32.48], [-6.47, 1.19, 31.86], [-6.46, 3.6, 30.89], [-8.25, 4.49, 30.31], [-6.42, 6.25, 30.08], [-6.52, 1.69, 29.9], [-8.31, 2.57, 29.35], [-8.21, 4.99, 28.32], [-6.44, 5.74, 27.66], [-7.02, 1.21, 27.53], [-8.24, 3.1, 27.46], [-6.49, 3.88, 26.73]], "largest_force_eV_per_A": 0.055}, "notes_on_the_results": {"warnings": ["The joined cell has rearranged, moving an atom of Zn in ZnSiO₃ by 2.6 Å, and another search could end elsewhere."]}, "run_times": ["structure search with the learned potential PET-MAD and D3 (225 atoms): 1,128 s on 16 vCPUs (AMD EPYC).", "r²SCAN+rVV10 potentials and edges of a bulk crystal in our DFT code, 2 runs (5 to 20 atoms): 4 to 7 s each on 16 vCPUs (AMD EPYC).", "HSE06 band edges of a bulk crystal in our DFT code, 2 runs (5 to 20 atoms): 6 to 13 s each on 16 vCPUs (AMD EPYC).", "r²SCAN+rVV10 relaxation of a slab in our DFT code, 3 runs (105 to 225 atoms): 57 to 1,266 s each on 16 vCPUs (AMD EPYC).", "r²SCAN+rVV10 single point of a slab in our DFT code, 3 runs (105 to 225 atoms): 18 to 184 s each on 16 vCPUs (AMD EPYC)."]}